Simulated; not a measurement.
{"series": "Pd clusters on monolayer MoS₂", "what_changes": "the number of atoms", "about": "These values are gathered from the members' own records, and the series may have further members that aren't given here. A pair of members is compared in the methods that have both. The methods disagree on it if two put it in opposite orders, each by more than any stated margin, and it's otherwise too close to tell if one is within that margin. Signs are counted likewise. A percentage is null where the mean size is within the margin. Agreement between methods doesn't show that they're right.", "quantities": [{"quantity": "binding of the last atom, against a lone adatom, in eV", "methods_and_checks": ["Slab DFT in our DFT code, on the lowest flat and heaped clusters that a search with learned potentials and DFT found. Each semilocal method relaxed those, and any hybrid's or VASP's values are single points. A positive binding is a gain. One that breaks or much stretches a bond of the slab counts as reacted, and is used only where no other was found, or where most clusters react. A cluster is heaped if an atom sits on top of others, or stands over 1.2 Å above one and clearly further from the slab, so an upright one counts. Any other is called flat, and can be tilted, puckered or even three-dimensional. Either may be a saddle. This method missed our own marks against measurements. In r²SCAN+rVV10, dimers' binding on metals had a median error of 47% (0.09 eV; always guessing the measured median gives 34%), too strong in 6 of 14, with the right sign in 10 of 11 changes over 0.1 eV. Lone atoms' binding, nearly all on metals, had a median error of 26% (0.53 eV; always guessing the measured median gives 15%), too strong in 21 of 26, with the right sign in 48 of 62 changes over 0.1 eV. Whether the flat cluster of six is the lower gave the observed wetting in 50 of 59 pairs, and wrongly said 'wets' in 9 and 'does not wet' in 0, while guessing that metals alone are wetted gets 50. No nitride, silica or passivated face was among these. The search can miss a form's lowest cluster, and the slab, its mesh or a sheet's cell can be too small. A search of twice the effort from another seed, on 25 random pairs whose surface mostly stays intact, ended over 0.1 eV lower for 8 of 129 structures and as much higher for 1 (by at most 1.2 eV, or 11% of that one's binding against free atoms). It found 6 forms that the first hadn't, and missed 3. With a denser mesh (and a metal one layer thicker) or a wider sheet, the binding per atom of 12 clusters of four against free atoms moved by at most 0.09 eV (2%). Heaped less flat moved by at most 0.11 eV (10% of its mean size), but for one case whose new search missed the lowest heap, by 2.0 eV."], "members": [{"member": "2 atoms", "note": "Its own record lists doubts.", "r²SCAN+rVV10": 0.13, "PBEsol": 0.13, "rev-vdW-DF2": 0.13, "HSE06+D3(BJ)": 0.1}, {"member": "3 atoms", "note": "Its own record lists doubts.", "r²SCAN+rVV10": 0.39, "PBEsol": 0.36, "rev-vdW-DF2": 0.36}, {"member": "4 atoms", "note": "Its own record lists doubts.", "r²SCAN+rVV10": 0.37, "PBEsol": 0.37, "rev-vdW-DF2": 0.35}, {"member": "5 atoms", "note": "Its own record lists doubts.", "r²SCAN+rVV10": 0.42, "PBEsol": 0.33, "rev-vdW-DF2": 0.44}, {"member": "6 atoms", "note": "Its own record lists doubts.", "r²SCAN+rVV10": 0.51, "PBEsol": 0.38, "rev-vdW-DF2": 0.47}], "agreement": {"margin": 0.05, "all methods": {"on_each_member's_sign": {"agree": 5, "disagree": 0}, "on_each_pair's_order": {"agree": 4, "disagree": 0, "too_close_to_tell": 6}}, "PBEsol against r²SCAN+rVV10": {"on_each_member's_sign": {"agree": 5, "disagree": 0}, "on_each_pair's_order": {"agree": 4, "disagree": 0, "too_close_to_tell": 6}, "mean_difference": -0.05, "mean_absolute_difference_as_percent_of_the_mean_size": 13.7, "mean_absolute_difference_in_changes_between_members_as_percent_of_their_mean_size": 43.2}, "rev-vdW-DF2 against r²SCAN+rVV10": {"on_each_member's_sign": {"agree": 5, "disagree": 0}, "on_each_pair's_order": {"agree": 6, "disagree": 0, "too_close_to_tell": 4}, "mean_difference": -0.014, "mean_absolute_difference_as_percent_of_the_mean_size": 6.0, "mean_absolute_difference_in_changes_between_members_as_percent_of_their_mean_size": 18.5}}}, {"quantity": "energy per atom over the bulk metal, in eV", "methods_and_checks": ["Slab DFT in our DFT code, on the lowest flat and heaped clusters that a search with learned potentials and DFT found. Each semilocal method relaxed those, and any hybrid's or VASP's values are single points. A positive binding is a gain. One that breaks or much stretches a bond of the slab counts as reacted, and is used only where no other was found, or where most clusters react. A cluster is heaped if an atom sits on top of others, or stands over 1.2 Å above one and clearly further from the slab, so an upright one counts. Any other is called flat, and can be tilted, puckered or even three-dimensional. Either may be a saddle. This method missed our own marks against measurements. In r²SCAN+rVV10, dimers' binding on metals had a median error of 47% (0.09 eV; always guessing the measured median gives 34%), too strong in 6 of 14, with the right sign in 10 of 11 changes over 0.1 eV. Lone atoms' binding, nearly all on metals, had a median error of 26% (0.53 eV; always guessing the measured median gives 15%), too strong in 21 of 26, with the right sign in 48 of 62 changes over 0.1 eV. Whether the flat cluster of six is the lower gave the observed wetting in 50 of 59 pairs, and wrongly said 'wets' in 9 and 'does not wet' in 0, while guessing that metals alone are wetted gets 50. No nitride, silica or passivated face was among these. The search can miss a form's lowest cluster, and the slab, its mesh or a sheet's cell can be too small. A search of twice the effort from another seed, on 25 random pairs whose surface mostly stays intact, ended over 0.1 eV lower for 8 of 129 structures and as much higher for 1 (by at most 1.2 eV, or 11% of that one's binding against free atoms). It found 6 forms that the first hadn't, and missed 3. With a denser mesh (and a metal one layer thicker) or a wider sheet, the binding per atom of 12 clusters of four against free atoms moved by at most 0.09 eV (2%). Heaped less flat moved by at most 0.11 eV (10% of its mean size), but for one case whose new search missed the lowest heap, by 2.0 eV."], "members": [{"member": "2 atoms", "note": "Its own record lists doubts.", "r²SCAN+rVV10": 1.73, "PBEsol": 1.6, "rev-vdW-DF2": 1.62}, {"member": "3 atoms", "note": "Its own record lists doubts.", "r²SCAN+rVV10": 1.62, "PBEsol": 1.5, "rev-vdW-DF2": 1.52}, {"member": "4 atoms", "note": "Its own record lists doubts.", "r²SCAN+rVV10": 1.57, "PBEsol": 1.45, "rev-vdW-DF2": 1.48}, {"member": "5 atoms", "note": "Its own record lists doubts.", "r²SCAN+rVV10": 1.53, "PBEsol": 1.42, "rev-vdW-DF2": 1.43}, {"member": "6 atoms", "note": "Its own record lists doubts.", "r²SCAN+rVV10": 1.49, "PBEsol": 1.4, "rev-vdW-DF2": 1.4}], "agreement": {"margin": 0.04, "all methods": {"on_each_member's_sign": {"agree": 5, "disagree": 0}, "on_each_pair's_order": {"agree": 7, "disagree": 0, "too_close_to_tell": 3}}, "PBEsol against r²SCAN+rVV10": {"on_each_member's_sign": {"agree": 5, "disagree": 0}, "on_each_pair's_order": {"agree": 8, "disagree": 0, "too_close_to_tell": 2}, "mean_difference": -0.114, "mean_absolute_difference_as_percent_of_the_mean_size": 7.2, "mean_absolute_difference_in_changes_between_members_as_percent_of_their_mean_size": 15.8}, "rev-vdW-DF2 against r²SCAN+rVV10": {"on_each_member's_sign": {"agree": 5, "disagree": 0}, "on_each_pair's_order": {"agree": 7, "disagree": 0, "too_close_to_tell": 3}, "mean_difference": -0.098, "mean_absolute_difference_as_percent_of_the_mean_size": 6.2, "mean_absolute_difference_in_changes_between_members_as_percent_of_their_mean_size": 8.8}}}, {"quantity": "heaped less flat, for the whole cluster (positive if flat is lower), in eV", "methods_and_checks": ["Slab DFT in our DFT code, on the lowest flat and heaped clusters that a search with learned potentials and DFT found. Each semilocal method relaxed those, and any hybrid's or VASP's values are single points. A positive binding is a gain. One that breaks or much stretches a bond of the slab counts as reacted, and is used only where no other was found, or where most clusters react. A cluster is heaped if an atom sits on top of others, or stands over 1.2 Å above one and clearly further from the slab, so an upright one counts. Any other is called flat, and can be tilted, puckered or even three-dimensional. Either may be a saddle. This method missed our own marks against measurements. In r²SCAN+rVV10, dimers' binding on metals had a median error of 47% (0.09 eV; always guessing the measured median gives 34%), too strong in 6 of 14, with the right sign in 10 of 11 changes over 0.1 eV. Lone atoms' binding, nearly all on metals, had a median error of 26% (0.53 eV; always guessing the measured median gives 15%), too strong in 21 of 26, with the right sign in 48 of 62 changes over 0.1 eV. Whether the flat cluster of six is the lower gave the observed wetting in 50 of 59 pairs, and wrongly said 'wets' in 9 and 'does not wet' in 0, while guessing that metals alone are wetted gets 50. No nitride, silica or passivated face was among these. The search can miss a form's lowest cluster, and the slab, its mesh or a sheet's cell can be too small. A search of twice the effort from another seed, on 25 random pairs whose surface mostly stays intact, ended over 0.1 eV lower for 8 of 129 structures and as much higher for 1 (by at most 1.2 eV, or 11% of that one's binding against free atoms). It found 6 forms that the first hadn't, and missed 3. With a denser mesh (and a metal one layer thicker) or a wider sheet, the binding per atom of 12 clusters of four against free atoms moved by at most 0.09 eV (2%). Heaped less flat moved by at most 0.11 eV (10% of its mean size), but for one case whose new search missed the lowest heap, by 2.0 eV."], "members": [{"member": "3 atoms", "note": "Its own record lists doubts.", "r²SCAN+rVV10": 1.46, "PBEsol": 1.68, "rev-vdW-DF2": 1.3}, {"member": "4 atoms", "note": "Its own record lists doubts.", "r²SCAN+rVV10": 0.06, "PBEsol": 0.1, "rev-vdW-DF2": -0.01, "HSE06+D3(BJ)": 0.29}, {"member": "5 atoms", "note": "Its own record lists doubts.", "r²SCAN+rVV10": -0.05, "PBEsol": 0.05, "rev-vdW-DF2": -0.09}, {"member": "6 atoms", "note": "Its own record lists doubts.", "r²SCAN+rVV10": 0.09, "PBEsol": 0.06, "rev-vdW-DF2": 0.08, "HSE06+D3(BJ)": 0.13}], "agreement": {"margin": 0.05, "all methods": {"on_each_member's_sign": {"agree": 2, "disagree": 0, "too_close_to_tell": 2}, "on_each_pair's_order": {"agree": 3, "disagree": 1, "too_close_to_tell": 2}}, "PBEsol against r²SCAN+rVV10": {"on_each_member's_sign": {"agree": 3, "disagree": 0, "too_close_to_tell": 1}, "on_each_pair's_order": {"agree": 3, "disagree": 0, "too_close_to_tell": 3}, "mean_difference": 0.0825, "mean_absolute_difference_as_percent_of_the_mean_size": 23.5, "mean_absolute_difference_in_changes_between_members_as_percent_of_their_mean_size": 17.8}, "rev-vdW-DF2 against r²SCAN+rVV10": {"on_each_member's_sign": {"agree": 2, "disagree": 0, "too_close_to_tell": 2}, "on_each_pair's_order": {"agree": 5, "disagree": 0, "too_close_to_tell": 1}, "mean_difference": -0.07, "mean_absolute_difference_as_percent_of_the_mean_size": 16.9, "mean_absolute_difference_in_changes_between_members_as_percent_of_their_mean_size": 10.5}, "HSE06+D3(BJ) against r²SCAN+rVV10": {"on_each_member's_sign": {"agree": 2, "disagree": 0}, "on_each_pair's_order": {"agree": 0, "disagree": 0, "too_close_to_tell": 1}, "mean_difference": 0.135, "mean_absolute_difference_as_percent_of_the_mean_size": 180.0, "mean_absolute_difference_in_changes_between_members_as_percent_of_their_mean_size": null}}}]}